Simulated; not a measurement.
{"material": "Fd-3m La₂Hf₂O₇(110) on Fm-3m CaF₂(110)", "family": "junctions of semiconductors and insulators", "design": {"substrate": "CaF2", "film": "La2Hf2O7", "fit": 1}, "method": "One abrupt interface between two stoichiometric slabs in vacuum, at 0 K, with the film strained to the substrate. Indices are on the axes of each space group's standard setting. Each crystal was relaxed beforehand in r²SCAN+rVV10 in VASP. The learned potential PET-MAD ranked its faces and endings, and with D3 chose the arrangement, and but for magnetic metals and some other magnets set the film's thinning and inner displacements and each slab's far face, which DFT holds as they are. r²SCAN+rVV10 in our DFT code (PAW, 480 eV, dipole correction) relaxed up to 6 Å on each side of the interface, and the same atoms of each slab alone, for up to three pairs of endings. The values are those of the pair with the highest work of separation less the cost of its two cuts, which is the potential's less what the bare slabs gain in DFT. Band edges are those of the unstrained bulk crystals in HSE06, plus any spin–orbit shift from r²SCAN in VASP, lined up by the atoms' potentials in each slab's middle, and followed to the interface along any field there.", "check_against_measurements": {"summary": "The valence offsets were compared with published measurements on 103 pairs, whatever face was measured, and the conduction offsets on 40, many of them derived from measured gaps. They were 0.91 and 0.93 eV off (root mean square). Half of the valence offsets were within 0.38 eV, but 19 missed by over 1 eV, and the worst by 3.9 eV. Sorted afterwards, those with a face that is said to be made neutral by a partly filled plane, or with a warning of a field, did no better than predicting no change, and those with a gap of over 6 eV were about 1.2 eV off. The work and the dipole are unchecked. About a fifth of the library was added after this comparison: most of its magnets, ordered alloys and semimetals, every crystal of over 24 atoms, and those with Pr, Nd or a noble gas.", "properties": {"valence offset": {"bar": "missed, with a mean error in a change of 0.92 eV, against a bar of 0.35 and 1.76 for predicting no change", "least_change_taken_as_resolved": "0.95 eV"}, "conduction offset": {"bar": "missed, with a mean error in a change of 0.70 eV, against a bar of 0.35 and 1.42 for predicting no change", "least_change_taken_as_resolved": "0.95 eV"}}}, "known_limit": "Our DFT code often warns that a k-mesh, which is shifted off Γ, lacks the crystal's symmetry. For 107 bulk crystals with that warning, the HSE06 gaps were within 0.1 eV of VASP's. Its effect on the slabs is untested.", "warnings": ["Nothing tests how far the two crystals would react in time, or whether this interface could be grown. Other faces, endings or oxygen contents can give very different values."], "caution": "Some of these results are doubtful; see the notes after them.", "substrate": {"formula": "CaF2", "space_group": "Fm-3m", "lattice_lengths_A": [5.427, 5.427, 5.427], "face": "(110)", "cells_in_the_ending": 1, "outer_planes_before_relaxing": "CaF₂, CaF₂ at 1.9 Å", "on_the_relaxed_bare_face": "each element's outermost atom lies at a depth of 0.0 Å for F and 0.2 Å for Ca", "hse06_gap_eV": 9.49, "r2scan_rvv10_gap_without_spin_orbit_coupling_eV": 7.94, "spin_orbit_coupling_included": false, "bare_ionisation_energy_eV": 8.78, "bare_electron_affinity_eV": -0.71}, "film": {"formula": "La2Hf2O7", "space_group": "Fd-3m", "lattice_lengths_A": [10.736, 10.736, 10.736], "face": "(110)", "cells_in_the_ending": 1, "outer_planes_before_relaxing": "O₂, LaHf at 0.3 Å, O₂ at 0.7 Å, La₂Hf₂O₆ at 2.2 Å (the cut goes through a plane of O₄, and leaves it partly filled, with O₂)", "on_the_relaxed_bare_face": "each element's outermost atom lies at a depth of 0.0 Å for O, 0.2 Å for La and 0.3 Å for Hf", "note": "The lattice lengths are the unstrained crystal's, and the bare levels the strained film's.", "hse06_gap_eV": 5.9, "r2scan_rvv10_gap_without_spin_orbit_coupling_eV": 4.76, "spin_orbit_coupling_included": true, "bare_ionisation_energy_eV": 6.7, "bare_electron_affinity_eV": 0.8}, "fit": "1 cell of La₂Hf₂O₇(110) on 4 of CaF₂(110), with [1-10] along [1-10], in 83.3 Å² and 230 atoms; the film is strained by +1.1% and +1.1% in the plane and −0.7% along its normal", "values": {"valence_offset_eV": 2.35, "conduction_offset_eV": -1.24, "work_of_separation_J_per_m2": 1.1, "shortest_distance_across_A": 2.24, "interface_dipole_eV": 0.27, "alignment": "straddling (type I), with the lower conduction edge in La₂Hf₂O₇ and the higher valence edge in La₂Hf₂O₇"}, "standard_errors": {}, "definitions": {"valence_offset_eV": "The film's valence edge less the substrate's.", "conduction_offset_eV": "The film's conduction edge less the substrate's.", "work_of_separation_J_per_m2": "The energy to part the interface into two relaxed slabs, with the film still strained.", "shortest_distance_across_A": "The shortest distance between an atom of the substrate and one of the film.", "interface_dipole_eV": "How far joining raises the film's levels against the substrate's, from where a common vacuum level puts them."}, "search": ["the learned potential PET-MAD, with D3's dispersion, relaxed 32 placings, and has a work of separation of 1.17 J/m² for this one", "CaF₂ ends, before relaxing and in one cell of its face, in CaF₂, CaF₂ at 1.9 Å", "La₂Hf₂O₇ ends, before relaxing and in one cell of its face, in O₂, LaHf at 0.3 Å, O₂ at 0.7 Å, La₂Hf₂O₆ at 2.2 Å (the cut goes through a plane of O₄, and leaves it partly filled, with O₂)"], "other_endings": [], "bonding": "shortest distance across 2.24 Å (Hf–F, the film's atom first); contacts within 1.17 times their covalent radii and 0.7 Å of both atoms' shortest: Hf–F 2.4 per nm² at 2.24–2.26 Å, O–Ca 4.8 per nm² at 2.33–2.49 Å, La–F 2.4 per nm² at 2.42–2.46 Å", "structure": {"cell_A": [[7.675, 0.0, 0.0], [0.0, 10.854, 0.0], [0.0, 0.0, 51.84]], "symbols": "Ca F F Ca F F Ca F F Ca F F Ca F F Ca F F Ca F F Ca F F Ca F F Ca F F Ca F F Ca F F Ca F F Ca F F Ca F F Ca F F Ca F F Ca F F Ca F F Ca F F Ca F F Ca F F Ca F F Ca F F Ca F F Ca F F Ca F F Ca F F Ca F F Ca F F Ca F F Ca F F Ca F F Ca F F Ca F F Ca F F Ca F F Ca F F Ca F F Ca F F O O La Hf O O La La Hf Hf O O O O O O O O O O La La Hf Hf O O O O La La Hf Hf O O O O O O O O O O La La Hf Hf O O O O La La Hf Hf O O O O O O O O O O La La Hf Hf O O O O La La Hf Hf O O O O O O O O O O La La Hf Hf O O O O La La Hf Hf O O O O O O O O La Hf O O", "substrate_atoms": 120, "positions_from_the_learned_potential_A": [[1.92, 2.71, 7.0], [0.0, 4.0, 6.82], [0.0, 1.43, 6.81], [0.0, 10.85, 8.67], [1.92, 1.35, 8.78], [1.92, 4.08, 8.78], [1.92, 2.71, 10.7], [0.0, 4.07, 10.66], [0.0, 1.35, 10.66], [0.0, 0.0, 12.59], [1.92, 1.36, 12.59], [1.92, 4.07, 12.59], [1.92, 2.71, 14.51], [0.0, 4.07, 14.51], [0.0, 1.36, 14.51], [0.0, 0.0, 16.43], [1.92, 1.36, 16.43], [1.92, 4.07, 16.43], [1.92, 2.71, 18.35], [0.0, 4.07, 18.35], [0.0, 1.36, 18.35], [7.67, 0.04, 20.23], [1.92, 1.37, 20.31], [1.92, 4.05, 20.33], [1.92, 2.72, 22.32], [7.67, 4.09, 22.27], [7.67, 1.39, 22.21], [0.01, 10.82, 23.99], [1.92, 1.23, 24.18], [1.92, 4.22, 24.2], [1.92, 8.14, 7.0], [0.0, 9.43, 6.82], [0.0, 6.85, 6.81], [0.0, 5.43, 8.67], [1.92, 6.78, 8.78], [1.92, 9.5, 8.78], [1.92, 8.14, 10.7], [0.0, 9.5, 10.66], [0.0, 6.78, 10.66], [0.0, 5.43, 12.59], [1.92, 6.78, 12.59], [1.92, 9.5, 12.59], [1.92, 8.14, 14.51], [0.0, 9.5, 14.51], [0.0, 6.78, 14.51], [0.0, 5.43, 16.43], [1.92, 6.78, 16.43], [1.92, 9.5, 16.43], [1.92, 8.14, 18.35], [0.0, 9.5, 18.35], [0.0, 6.78, 18.35], [7.67, 5.38, 20.25], [1.92, 6.75, 20.25], [1.92, 9.52, 20.24], [1.92, 8.14, 22.06], [7.67, 9.49, 22.13], [0.02, 6.78, 22.2], [0.05, 5.47, 24.09], [1.92, 6.97, 24.15], [1.92, 9.41, 24.0], [5.76, 2.71, 7.0], [3.84, 4.0, 6.82], [3.84, 1.43, 6.81], [3.84, 10.85, 8.67], [5.76, 1.35, 8.78], [5.76, 4.08, 8.78], [5.76, 2.71, 10.7], [3.84, 4.07, 10.66], [3.84, 1.35, 10.66], [3.84, 0.0, 12.59], [5.76, 1.36, 12.59], [5.76, 4.07, 12.59], [5.76, 2.71, 14.51], [3.84, 4.07, 14.51], [3.84, 1.36, 14.51], [3.84, 0.0, 16.43], [5.76, 1.36, 16.43], [5.76, 4.07, 16.43], [5.76, 2.71, 18.35], [3.84, 4.07, 18.35], [3.84, 1.36, 18.35], [3.84, 0.04, 20.23], [5.76, 1.38, 20.31], [5.76, 4.05, 20.33], [5.76, 2.73, 22.36], [3.84, 4.08, 22.27], [3.84, 1.39, 22.21], [3.82, 10.82, 23.99], [5.76, 1.21, 24.22], [5.76, 4.23, 24.27], [5.76, 8.14, 7.0], [3.84, 9.43, 6.82], [3.84, 6.85, 6.81], [3.84, 5.43, 8.67], [5.76, 6.78, 8.78], [5.76, 9.5, 8.78], [5.76, 8.14, 10.7], [3.84, 9.5, 10.66], [3.84, 6.78, 10.66], [3.84, 5.43, 12.59], [5.76, 6.78, 12.59], [5.76, 9.5, 12.59], [5.76, 8.14, 14.51], [3.84, 9.5, 14.51], [3.84, 6.78, 14.51], [3.84, 5.43, 16.43], [5.76, 6.78, 16.43], [5.76, 9.5, 16.43], [5.76, 8.14, 18.35], [3.84, 9.5, 18.35], [3.84, 6.78, 18.35], [3.84, 5.38, 20.25], [5.76, 6.76, 20.27], [5.76, 9.51, 20.25], [5.76, 8.14, 22.08], [3.83, 9.49, 22.13], [3.82, 6.78, 22.2], [3.79, 5.47, 24.09], [5.76, 6.8, 24.08], [5.75, 9.44, 24.02], [0.22, 9.52, 45.02], [3.61, 9.52, 45.03], [5.76, 8.08, 44.81], [1.92, 8.4, 44.69], [3.4, 6.88, 44.48], [0.43, 6.88, 44.48], [3.86, 0.11, 43.06], [7.65, 0.11, 43.06], [3.75, 5.7, 42.87], [0.09, 5.7, 42.87], [5.75, 9.38, 43.01], [1.91, 1.3, 42.93], [1.92, 4.81, 42.9], [5.75, 6.26, 43.14], [1.92, 9.09, 42.89], [5.75, 1.61, 42.97], [3.51, 6.93, 41.37], [4.22, 4.14, 41.58], [7.29, 4.14, 41.58], [0.32, 6.93, 41.37], [1.92, 2.82, 41.26], [5.75, 8.37, 40.99], [1.91, 8.32, 41.0], [5.75, 2.73, 41.23], [0.33, 9.58, 40.73], [7.32, 1.47, 40.72], [4.18, 1.47, 40.72], [3.51, 9.58, 40.72], [7.67, 5.53, 39.2], [3.83, 5.53, 39.21], [7.67, 0.1, 39.21], [3.84, 0.1, 39.2], [1.92, 4.18, 39.21], [5.75, 6.87, 39.2], [5.75, 10.09, 39.2], [1.92, 0.97, 39.21], [5.75, 3.69, 39.21], [1.91, 7.36, 39.2], [7.32, 1.46, 37.66], [0.35, 9.6, 37.66], [3.48, 9.6, 37.66], [4.18, 1.46, 37.66], [5.75, 8.24, 37.32], [1.92, 2.81, 37.32], [5.75, 2.82, 37.32], [1.92, 8.24, 37.32], [4.18, 4.17, 36.98], [3.48, 6.89, 36.98], [0.35, 6.89, 36.98], [7.32, 4.17, 36.98], [3.83, 0.1, 35.43], [7.67, 0.1, 35.43], [3.83, 5.53, 35.43], [7.67, 5.53, 35.43], [5.75, 9.61, 35.43], [1.92, 1.45, 35.43], [1.92, 4.66, 35.43], [5.75, 6.39, 35.44], [1.92, 9.12, 35.43], [5.75, 1.94, 35.43], [3.48, 6.89, 33.89], [4.19, 4.17, 33.89], [7.32, 4.17, 33.89], [0.35, 6.89, 33.89], [1.92, 2.82, 33.55], [5.75, 8.24, 33.55], [1.91, 8.24, 33.55], [5.75, 2.81, 33.55], [0.35, 9.6, 33.21], [7.32, 1.46, 33.21], [4.18, 1.46, 33.21], [3.48, 9.59, 33.21], [7.64, 5.44, 31.69], [3.85, 5.46, 31.7], [0.01, 0.15, 31.67], [3.82, 0.15, 31.67], [1.91, 4.13, 31.62], [5.75, 6.81, 31.74], [5.75, 10.09, 31.68], [1.92, 0.91, 31.76], [5.75, 3.69, 31.63], [1.92, 7.34, 31.69], [7.35, 1.51, 30.17], [0.37, 9.63, 30.13], [3.46, 9.63, 30.13], [4.16, 1.51, 30.17], [5.75, 8.32, 29.9], [1.92, 2.9, 29.5], [5.75, 2.73, 29.6], [1.92, 8.31, 29.86], [4.22, 4.14, 29.23], [3.55, 6.93, 29.58], [0.28, 6.93, 29.58], [7.29, 4.14, 29.24], [3.86, 0.08, 27.92], [7.64, 0.08, 27.92], [3.77, 5.75, 28.03], [0.06, 5.76, 28.04], [5.75, 9.47, 28.0], [1.91, 1.29, 27.96], [1.92, 4.89, 28.0], [5.76, 6.36, 27.92], [1.92, 8.75, 27.91], [5.75, 1.61, 27.92], [3.52, 6.75, 26.27], [0.31, 6.75, 26.28], [5.75, 8.13, 26.06], [1.92, 8.33, 25.92], [0.22, 9.55, 25.96], [3.61, 9.56, 25.96]], "relaxed_positions_A": [[1.92, 2.71, 7.0], [0.0, 4.0, 6.82], [0.0, 1.43, 6.81], [0.0, 10.85, 8.67], [1.92, 1.35, 8.78], [1.92, 4.08, 8.78], [1.92, 2.71, 10.7], [0.0, 4.07, 10.66], [0.0, 1.35, 10.66], [0.0, 0.0, 12.59], [1.92, 1.36, 12.59], [1.92, 4.07, 12.59], [1.92, 2.71, 14.51], [0.0, 4.07, 14.51], [0.0, 1.36, 14.51], [0.0, 0.0, 16.43], [1.92, 1.36, 16.43], [1.92, 4.07, 16.43], [1.92, 2.71, 18.35], [0.0, 4.07, 18.35], [0.0, 1.36, 18.35], [7.67, 0.04, 20.24], [1.92, 1.37, 20.28], [1.92, 4.05, 20.3], [1.92, 2.72, 22.31], [7.67, 4.09, 22.24], [7.67, 1.39, 22.17], [0.01, 10.81, 23.98], [1.92, 1.23, 24.1], [1.92, 4.22, 24.14], [1.92, 8.14, 7.0], [0.0, 9.43, 6.82], [0.0, 6.85, 6.81], [0.0, 5.43, 8.67], [1.92, 6.78, 8.78], [1.92, 9.5, 8.78], [1.92, 8.14, 10.7], [0.0, 9.5, 10.66], [0.0, 6.78, 10.66], [0.0, 5.43, 12.59], [1.92, 6.78, 12.59], [1.92, 9.5, 12.59], [1.92, 8.14, 14.51], [0.0, 9.5, 14.51], [0.0, 6.78, 14.51], [0.0, 5.43, 16.43], [1.92, 6.78, 16.43], [1.92, 9.5, 16.43], [1.92, 8.14, 18.35], [0.0, 9.5, 18.35], [0.0, 6.78, 18.35], [7.67, 5.38, 20.27], [1.92, 6.76, 20.23], [1.92, 9.51, 20.22], [1.92, 8.13, 22.07], [7.67, 9.48, 22.1], [0.02, 6.78, 22.18], [0.04, 5.48, 24.11], [1.92, 6.97, 24.12], [1.92, 9.41, 23.96], [5.76, 2.71, 7.0], [3.84, 4.0, 6.82], [3.84, 1.43, 6.81], [3.84, 10.85, 8.67], [5.76, 1.35, 8.78], [5.76, 4.08, 8.78], [5.76, 2.71, 10.7], [3.84, 4.07, 10.66], [3.84, 1.35, 10.66], [3.84, 0.0, 12.59], [5.76, 1.36, 12.59], [5.76, 4.07, 12.59], [5.76, 2.71, 14.51], [3.84, 4.07, 14.51], [3.84, 1.36, 14.51], [3.84, 0.0, 16.43], [5.76, 1.36, 16.43], [5.76, 4.07, 16.43], [5.76, 2.71, 18.35], [3.84, 4.07, 18.35], [3.84, 1.36, 18.35], [3.84, 0.04, 20.24], [5.76, 1.37, 20.28], [5.76, 4.05, 20.3], [5.76, 2.73, 22.36], [3.85, 4.08, 22.24], [3.85, 1.39, 22.17], [3.82, 10.81, 23.98], [5.76, 1.22, 24.15], [5.76, 4.22, 24.24], [5.76, 8.14, 7.0], [3.84, 9.43, 6.82], [3.84, 6.85, 6.81], [3.84, 5.43, 8.67], [5.76, 6.78, 8.78], [5.76, 9.5, 8.78], [5.76, 8.14, 10.7], [3.84, 9.5, 10.66], [3.84, 6.78, 10.66], [3.84, 5.43, 12.59], [5.76, 6.78, 12.59], [5.76, 9.5, 12.59], [5.76, 8.14, 14.51], [3.84, 9.5, 14.51], [3.84, 6.78, 14.51], [3.84, 5.43, 16.43], [5.76, 6.78, 16.43], [5.76, 9.5, 16.43], [5.76, 8.14, 18.35], [3.84, 9.5, 18.35], [3.84, 6.78, 18.35], [3.84, 5.38, 20.27], [5.76, 6.76, 20.25], [5.76, 9.5, 20.23], [5.76, 8.13, 22.09], [3.84, 9.48, 22.1], [3.82, 6.78, 22.18], [3.79, 5.48, 24.11], [5.76, 6.79, 24.04], [5.76, 9.44, 23.98], [0.22, 9.52, 45.03], [3.61, 9.53, 45.03], [5.76, 8.09, 44.82], [1.92, 8.41, 44.7], [3.41, 6.88, 44.48], [0.43, 6.88, 44.48], [3.86, 0.11, 43.07], [7.65, 0.12, 43.07], [3.75, 5.71, 42.88], [0.09, 5.71, 42.88], [5.75, 9.39, 43.02], [1.91, 1.3, 42.93], [1.92, 4.81, 42.91], [5.76, 6.26, 43.15], [1.92, 9.1, 42.9], [5.75, 1.62, 42.98], [3.51, 6.94, 41.38], [4.22, 4.15, 41.59], [7.29, 4.15, 41.59], [0.32, 6.94, 41.37], [1.92, 2.82, 41.27], [5.75, 8.38, 41.0], [1.92, 8.33, 41.01], [5.75, 2.74, 41.23], [0.33, 9.59, 40.73], [7.32, 1.47, 40.73], [4.18, 1.47, 40.72], [3.51, 9.58, 40.73], [7.67, 5.53, 39.21], [3.83, 5.54, 39.21], [7.67, 0.11, 39.21], [3.84, 0.11, 39.21], [1.92, 4.19, 39.21], [5.75, 6.88, 39.21], [5.75, 10.1, 39.21], [1.92, 0.97, 39.22], [5.75, 3.7, 39.21], [1.92, 7.37, 39.21], [7.32, 1.47, 37.67], [0.35, 9.6, 37.67], [3.48, 9.6, 37.67], [4.18, 1.47, 37.66], [5.75, 8.25, 37.33], [1.92, 2.82, 37.33], [5.75, 2.82, 37.33], [1.92, 8.25, 37.33], [4.18, 4.18, 36.99], [3.48, 6.9, 36.99], [0.35, 6.9, 36.99], [7.32, 4.17, 36.98], [3.83, 0.11, 35.44], [7.67, 0.11, 35.44], [3.83, 5.53, 35.44], [7.67, 5.54, 35.44], [5.75, 9.62, 35.44], [1.92, 1.45, 35.44], [1.92, 4.67, 35.44], [5.75, 6.4, 35.44], [1.92, 9.12, 35.44], [5.75, 1.94, 35.44], [3.48, 6.9, 33.9], [4.19, 4.18, 33.9], [7.32, 4.18, 33.9], [0.35, 6.89, 33.89], [1.92, 2.82, 33.56], [5.75, 8.25, 33.55], [1.92, 8.25, 33.55], [5.75, 2.82, 33.56], [0.35, 9.6, 33.22], [7.32, 1.47, 33.22], [4.19, 1.47, 33.21], [3.48, 9.6, 33.21], [7.65, 5.46, 31.72], [3.85, 5.47, 31.73], [0.01, 0.16, 31.68], [3.82, 0.16, 31.68], [1.92, 4.14, 31.61], [5.75, 6.82, 31.73], [5.75, 10.1, 31.66], [1.92, 0.92, 31.75], [5.75, 3.68, 31.62], [1.92, 7.34, 31.69], [7.35, 1.52, 30.16], [0.38, 9.63, 30.13], [3.46, 9.63, 30.13], [4.15, 1.52, 30.16], [5.75, 8.32, 29.9], [1.92, 2.9, 29.51], [5.75, 2.73, 29.61], [1.92, 8.31, 29.87], [4.23, 4.13, 29.18], [3.56, 6.93, 29.57], [0.28, 6.93, 29.57], [7.28, 4.13, 29.19], [3.86, 0.07, 27.95], [7.65, 0.07, 27.95], [3.78, 5.75, 28.04], [0.06, 5.75, 28.04], [5.75, 9.46, 27.97], [1.92, 1.29, 27.95], [1.92, 4.92, 28.01], [5.75, 6.38, 27.89], [1.92, 8.72, 27.9], [5.75, 1.58, 27.92], [3.52, 6.73, 26.24], [0.31, 6.73, 26.24], [5.75, 8.13, 26.06], [1.92, 8.32, 25.93], [0.22, 9.55, 25.93], [3.61, 9.55, 25.93]], "largest_force_eV_per_A": 0.042}, "notes_on_the_results": {"warnings": ["La₂Hf₂O₇'s bare levels, and so the dipole, are those of its partly filled plane, and may be far from a real surface's. So may the line-up, where the crystals hardly bond."]}, "run_times": ["structure search with the learned potential PET-MAD and D3 (230 atoms): 437 s on 16 vCPUs (AMD EPYC).", "r²SCAN+rVV10 potentials and edges of a bulk crystal in our DFT code, 2 runs (3 to 22 atoms): 9 s each on 16 vCPUs (AMD EPYC, Intel Xeon).", "HSE06 band edges of a bulk crystal in our DFT code (3 atoms): 5 s on 16 vCPUs (Intel Xeon).", "HSE06 band edges of a bulk crystal in our DFT code (22 atoms): 20 s on 60 vCPUs (AMD EPYC).", "r²SCAN+rVV10 relaxation of a slab in our DFT code, 3 runs (110 to 230 atoms): 72 to 954 s each on 16 vCPUs (AMD EPYC, Intel Xeon).", "r²SCAN+rVV10 single point of a slab in our DFT code, 3 runs (110 to 230 atoms): 97 to 481 s each on 16 vCPUs (AMD EPYC)."]}